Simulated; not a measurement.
{"material": "P-31m Ta₂N(10-10) on F-43m BN(110)", "family": "metals on semiconductors and insulators", "design": {"substrate": "BN F-43m", "film": "Ta2N", "fit": 1}, "method": "One abrupt interface between two stoichiometric slabs in vacuum, at 0 K, with the film strained to the substrate. Indices are on the axes of each space group's standard setting. Each crystal was relaxed beforehand in r²SCAN+rVV10 in VASP. The learned potential PET-MAD ranked its faces and endings, and with D3 chose the arrangement, and but for magnetic metals and some other magnets set the film's thinning and inner displacements and each slab's far face, which DFT holds as they are. r²SCAN+rVV10 in our DFT code (PAW, 480 eV, dipole correction) relaxed up to 6 Å on each side of the interface, and the same atoms of each slab alone, for up to three pairs of endings. The values are those of the pair with the highest work of separation less the cost of its two cuts, which is the potential's less what the bare slabs gain in DFT. Band edges are those of the unstrained bulk crystals in HSE06, plus any spin–orbit shift from r²SCAN in VASP, lined up by the atoms' potentials in each slab's middle, and followed to the interface along any field there.", "check_against_measurements": {"summary": "The barriers were compared with published measurements on 249 pairs, whatever face was measured and with a pair's two barriers related by its measured gap, and were 0.45 eV off for electrons and 0.53 for holes (root mean square), with the largest misses on wide gaps. Their differences between two substrates under one metal beat predicting none, though for electrons only narrowly without the gaps of over 5 eV, but those between two metals on one substrate didn't: they were 0.44 eV off against 0.38, though 70% of those measured at 0.2 eV or more had the right sign. The works were compared with those of 62 pairs, mostly from liquid drops on ceramics or glass and then raised by 28% (the median by which the solid metals' calculated surface energies exceed their liquids' measured surface tensions), and were 0.76 J/m² too high on average, most of all on nitrides, SiC and diamond, and their differences were worse than predicting none (1.04 against 0.54 J/m²). The dipole is unchecked. Where two metals' barriers were calculated to differ by 0.65 eV or more, the measured difference was typically a third of that, so a ranking of metals is the calculation's, and may not hold in real contacts. The 25 electron barriers that were calculated at 0.6 eV or less, with 1.5 eV or more for holes, were 0.5 eV too low on average. About a fifth of the library was added after this comparison: most of its magnets, ordered alloys and semimetals, every crystal of over 24 atoms, and those with Pr, Nd or a noble gas. Eleven electron barriers with those metals, seven of them Cr's, were then 0.77 eV off, or 0.43 without Cr on BN, which was 2.2 eV too low. Three more were stopped unfinished.", "properties": {"electron barrier": {"bar": "missed, with an error in a change of substrate of 0.63 eV, against a bar of 0.40 and 1.31 for predicting no change", "least_change_taken_as_resolved": "0.65 eV"}, "hole barrier": {"bar": "missed, with an error in a change of substrate of 0.80 eV, against a bar of 0.40 and 1.71 for predicting no change", "least_change_taken_as_resolved": "0.8 eV"}}, "failed": {"a barrier's change between two metals on one substrate": "an error of 0.44 eV, against a bar of 0.40 and 0.38 for predicting no change", "work of separation": "an error in a change of 1.04 J/m², against a bar of 0.45 and 0.54 for predicting no change"}}, "known_limit": "Against measurements of liquid metals on crystals with a gap, this method's works of separation did worse than predicting no change. They are those of ideal, clean faces, and can be many times the measured ones, above all on diamond, SiC and nitrides. Our DFT code often warns that a k-mesh, which is shifted off Γ, lacks the crystal's symmetry. For 107 bulk crystals with that warning, the HSE06 gaps were within 0.1 eV of VASP's. Its effect on the slabs is untested.", "warnings": ["Nothing tests whether the two crystals would react, or whether this interface could be grown. Other faces, endings or oxygen contents can give very different values."], "substrate": {"formula": "BN", "space_group": "F-43m", "lattice_lengths_A": [3.611, 3.611, 3.611], "face": "(110)", "cells_in_the_ending": 1, "outer_planes_before_relaxing": "BN, BN at 1.3 Å, BN at 2.6 Å", "hse06_gap_eV": 5.79, "r2scan_rvv10_gap_without_spin_orbit_coupling_eV": 4.96, "spin_orbit_coupling_included": false, "bare_ionisation_energy_eV": 7.96, "bare_electron_affinity_eV": 2.17}, "film": {"formula": "Ta2N", "space_group": "P-31m", "lattice_lengths_A": [5.279, 5.279, 4.923], "face": "(10-10)", "cells_in_the_ending": 1, "outer_planes_before_relaxing": "Ta₂N, Ta₂N at 1.5 Å", "note": "The lattice lengths are the unstrained crystal's, and the bare levels the strained film's.", "bare_work_function_eV": 4.23}, "fit": "2 cells of Ta₂N(10-10) on 6 of BN(110), with [0001] along [1-10], in 55.3 Å² and 186 atoms; the film is strained by +3.7% and +2.6% in the plane and −2.9% along its normal", "values": {"electron_barrier_eV": 3.16, "hole_barrier_eV": 2.64, "work_of_separation_J_per_m2": 2.32, "shortest_distance_across_A": 1.67, "interface_dipole_eV": -1.1}, "standard_errors": {}, "definitions": {"electron_barrier_eV": "The substrate's conduction edge less the Fermi level.", "hole_barrier_eV": "The Fermi level less the substrate's valence edge.", "work_of_separation_J_per_m2": "The energy to part the interface into two relaxed slabs, with the film still strained.", "shortest_distance_across_A": "The shortest distance between an atom of the substrate and one of the film.", "interface_dipole_eV": "How far joining raises the film's levels against the substrate's, from where a common vacuum level puts them."}, "search": ["the learned potential PET-MAD, with D3's dispersion, relaxed 32 placings, and has a work of separation of 2.18 J/m² for this one", "BN ends, before relaxing and in one cell of its face, in BN, BN at 1.3 Å, BN at 2.6 Å", "Ta₂N ends, before relaxing and in one cell of its face, in Ta₂N, Ta₂N at 1.5 Å"], "other_endings": [], "bonding": "shortest distance across 1.67 Å (N–B, the film's atom first); contacts within 1.17 times their covalent radii and 0.7 Å of both atoms' shortest: N–B 1.8 per nm² at 1.67 Å, Ta–N 9.0 per nm² at 2.06–2.70 Å, Ta–B 10.8 per nm² at 2.38–2.73 Å", "structure": {"cell_A": [[5.106, 0.0, 0.0], [0.0, 10.832, 0.0], [0.0, 0.0, 40.32]], "symbols": "B N B N B N B N B N B N B N B N B N B N B N B N B N B N B N B N B N B N B N B N B N B N B N B N B N B N B N B N B N B N B N B N B N B N B N B N B N B N B N B N B N B N B N B N B N B N B N B N B N B N B N B N B N B N B N B N B N B N B N B N B N B N B N B N B N B N Ta Ta N Ta Ta N Ta Ta N Ta Ta N Ta Ta N Ta Ta N Ta Ta N Ta Ta N Ta Ta N Ta Ta N Ta Ta N Ta Ta N Ta Ta N Ta Ta N Ta Ta N Ta Ta N Ta Ta N Ta Ta N", "substrate_atoms": 132, "positions_from_the_learned_potential_A": [[5.11, 3.42, 7.17], [1.28, 2.76, 6.95], [1.28, 1.8, 8.17], [5.11, 0.92, 8.19], [0.0, 10.83, 9.51], [1.28, 2.71, 9.5], [1.28, 1.81, 10.76], [0.0, 0.9, 10.76], [0.0, 3.61, 12.04], [1.28, 2.71, 12.04], [1.28, 1.81, 13.32], [0.0, 0.9, 13.32], [0.0, 0.0, 14.59], [1.28, 2.71, 14.59], [1.28, 1.81, 15.87], [0.0, 0.9, 15.87], [5.1, 0.0, 17.15], [1.28, 2.7, 17.13], [1.27, 1.78, 18.4], [0.01, 0.91, 18.48], [0.04, 10.81, 19.79], [1.29, 2.7, 19.59], [5.11, 7.03, 7.17], [1.28, 6.38, 6.95], [1.28, 5.41, 8.17], [5.11, 4.53, 8.19], [0.0, 3.61, 9.51], [1.28, 6.32, 9.5], [1.28, 5.42, 10.76], [0.0, 4.51, 10.76], [0.0, 7.22, 12.04], [1.28, 6.32, 12.04], [1.28, 5.42, 13.32], [0.0, 4.51, 13.32], [0.0, 3.61, 14.59], [1.28, 6.32, 14.59], [1.28, 5.42, 15.87], [0.0, 4.51, 15.87], [0.0, 3.61, 17.13], [1.28, 6.33, 17.14], [1.27, 5.43, 18.44], [0.01, 4.54, 18.41], [0.01, 3.54, 19.58], [1.27, 6.44, 19.66], [5.11, 10.64, 7.17], [1.28, 9.99, 6.95], [1.28, 9.02, 8.17], [5.11, 8.14, 8.19], [0.0, 7.22, 9.51], [1.28, 9.93, 9.5], [1.28, 9.03, 10.76], [0.0, 8.12, 10.76], [0.0, 10.83, 12.04], [1.28, 9.93, 12.04], [1.28, 9.03, 13.32], [0.0, 8.12, 13.32], [0.0, 7.22, 14.59], [1.28, 9.93, 14.59], [1.28, 9.03, 15.87], [0.0, 8.12, 15.87], [5.1, 7.22, 17.12], [1.28, 9.93, 17.15], [1.27, 9.01, 18.42], [5.09, 8.15, 18.4], [5.05, 7.13, 19.55], [1.3, 9.91, 19.69], [2.55, 3.42, 7.17], [3.83, 2.76, 6.95], [3.83, 1.8, 8.17], [2.55, 0.92, 8.19], [2.55, 10.83, 9.51], [3.83, 2.71, 9.5], [3.83, 1.81, 10.76], [2.55, 0.9, 10.76], [2.55, 3.61, 12.04], [3.83, 2.71, 12.04], [3.83, 1.81, 13.32], [2.55, 0.9, 13.32], [2.55, 0.0, 14.59], [3.83, 2.71, 14.59], [3.83, 1.81, 15.87], [2.55, 0.9, 15.87], [2.56, 10.82, 17.11], [3.83, 2.7, 17.16], [3.84, 1.8, 18.47], [2.56, 0.9, 18.45], [2.54, 10.63, 19.47], [3.83, 2.78, 19.67], [2.55, 7.03, 7.17], [3.83, 6.38, 6.95], [3.83, 5.41, 8.17], [2.55, 4.53, 8.19], [2.55, 3.61, 9.51], [3.83, 6.32, 9.5], [3.83, 5.42, 10.76], [2.55, 4.51, 10.76], [2.55, 7.22, 12.04], [3.83, 6.32, 12.04], [3.83, 5.42, 13.32], [2.55, 4.51, 13.32], [2.55, 3.61, 14.59], [3.83, 6.32, 14.59], [3.83, 5.42, 15.87], [2.55, 4.51, 15.87], [2.55, 3.61, 17.13], [3.83, 6.32, 17.13], [3.82, 5.42, 18.4], [2.54, 4.54, 18.42], [2.56, 3.54, 19.58], [3.81, 6.28, 19.64], [2.55, 10.64, 7.17], [3.83, 9.99, 6.95], [3.83, 9.02, 8.17], [2.55, 8.14, 8.19], [2.55, 7.22, 9.51], [3.83, 9.93, 9.5], [3.83, 9.03, 10.76], [2.55, 8.12, 10.76], [2.55, 10.83, 12.04], [3.83, 9.93, 12.04], [3.83, 9.03, 13.32], [2.55, 8.12, 13.32], [2.55, 7.22, 14.59], [3.83, 9.93, 14.59], [3.83, 9.03, 15.87], [2.55, 8.12, 15.87], [2.56, 7.22, 17.12], [3.83, 9.94, 17.14], [3.84, 9.02, 18.39], [2.57, 8.14, 18.41], [2.57, 7.1, 19.56], [3.83, 9.95, 19.66], [4.07, 4.21, 33.24], [1.02, 7.68, 33.24], [5.09, 5.95, 33.37], [1.33, 5.02, 31.94], [3.75, 6.87, 31.93], [2.54, 3.23, 32.05], [1.26, 7.77, 30.47], [3.82, 4.12, 30.46], [5.09, 5.95, 30.45], [3.82, 6.84, 28.95], [1.26, 5.05, 28.96], [5.09, 3.24, 28.95], [1.3, 7.74, 27.49], [3.77, 4.15, 27.49], [2.54, 5.95, 27.49], [1.27, 5.04, 26.03], [3.82, 6.85, 26.04], [5.09, 8.66, 26.03], [3.81, 4.09, 24.51], [1.27, 7.78, 24.53], [5.09, 5.94, 24.58], [1.33, 5.04, 23.11], [3.72, 6.84, 23.12], [2.49, 8.68, 22.96], [1.11, 7.63, 21.59], [3.98, 4.26, 21.53], [5.07, 5.94, 21.9], [4.07, 9.62, 33.24], [1.02, 2.26, 33.24], [5.09, 0.53, 33.37], [1.33, 10.43, 31.94], [3.75, 1.45, 31.93], [2.54, 8.65, 32.05], [1.26, 2.36, 30.47], [3.82, 9.54, 30.46], [5.09, 0.53, 30.45], [3.82, 1.42, 28.95], [1.26, 10.47, 28.96], [5.09, 8.66, 28.95], [1.3, 2.33, 27.49], [3.77, 9.56, 27.49], [2.54, 0.53, 27.49], [1.26, 10.47, 25.99], [3.82, 1.42, 25.99], [5.09, 3.24, 26.02], [3.78, 9.57, 24.56], [1.3, 2.33, 24.54], [5.09, 0.53, 24.46], [1.29, 10.49, 22.97], [3.82, 1.38, 22.95], [2.61, 3.22, 22.93], [1.1, 2.49, 21.63], [4.01, 9.41, 21.69], [0.04, 0.54, 21.34]], "relaxed_positions_A": [[5.11, 3.42, 7.17], [1.28, 2.76, 6.95], [1.28, 1.8, 8.17], [5.11, 0.92, 8.19], [0.0, 10.83, 9.51], [1.28, 2.71, 9.5], [1.28, 1.81, 10.76], [0.0, 0.9, 10.76], [0.0, 3.61, 12.04], [1.28, 2.71, 12.04], [1.28, 1.81, 13.32], [0.0, 0.9, 13.32], [0.0, 0.0, 14.59], [1.28, 2.71, 14.59], [1.28, 1.81, 15.87], [0.0, 0.9, 15.87], [5.1, -0.01, 17.16], [1.28, 2.69, 17.14], [1.27, 1.77, 18.42], [0.0, 0.9, 18.48], [0.04, 10.79, 19.78], [1.28, 2.7, 19.6], [5.11, 7.03, 7.17], [1.28, 6.38, 6.95], [1.28, 5.41, 8.17], [5.11, 4.53, 8.19], [0.0, 3.61, 9.51], [1.28, 6.32, 9.5], [1.28, 5.42, 10.76], [0.0, 4.51, 10.76], [0.0, 7.22, 12.04], [1.28, 6.32, 12.04], [1.28, 5.42, 13.32], [0.0, 4.51, 13.32], [0.0, 3.61, 14.59], [1.28, 6.32, 14.59], [1.28, 5.42, 15.87], [0.0, 4.51, 15.87], [0.01, 3.61, 17.14], [1.27, 6.33, 17.15], [1.27, 5.44, 18.45], [0.01, 4.53, 18.42], [0.02, 3.54, 19.57], [1.27, 6.45, 19.69], [5.11, 10.64, 7.17], [1.28, 9.99, 6.95], [1.28, 9.02, 8.17], [5.11, 8.14, 8.19], [0.0, 7.22, 9.51], [1.28, 9.93, 9.5], [1.28, 9.03, 10.76], [0.0, 8.12, 10.76], [0.0, 10.83, 12.04], [1.28, 9.93, 12.04], [1.28, 9.03, 13.32], [0.0, 8.12, 13.32], [0.0, 7.22, 14.59], [1.28, 9.93, 14.59], [1.28, 9.03, 15.87], [0.0, 8.12, 15.87], [5.1, 7.22, 17.13], [1.28, 9.93, 17.15], [1.28, 9.0, 18.44], [5.09, 8.13, 18.41], [5.05, 7.12, 19.57], [1.29, 9.89, 19.71], [2.55, 3.42, 7.17], [3.83, 2.76, 6.95], [3.83, 1.8, 8.17], [2.55, 0.92, 8.19], [2.55, 10.83, 9.51], [3.83, 2.71, 9.5], [3.83, 1.81, 10.76], [2.55, 0.9, 10.76], [2.55, 3.61, 12.04], [3.83, 2.71, 12.04], [3.83, 1.81, 13.32], [2.55, 0.9, 13.32], [2.55, 0.0, 14.59], [3.83, 2.71, 14.59], [3.83, 1.81, 15.87], [2.55, 0.9, 15.87], [2.56, 10.82, 17.13], [3.83, 2.7, 17.17], [3.84, 1.79, 18.48], [2.56, 0.89, 18.46], [2.53, 10.64, 19.52], [3.82, 2.81, 19.69], [2.55, 7.03, 7.17], [3.83, 6.38, 6.95], [3.83, 5.41, 8.17], [2.55, 4.53, 8.19], [2.55, 3.61, 9.51], [3.83, 6.32, 9.5], [3.83, 5.42, 10.76], [2.55, 4.51, 10.76], [2.55, 7.22, 12.04], [3.83, 6.32, 12.04], [3.83, 5.42, 13.32], [2.55, 4.51, 13.32], [2.55, 3.61, 14.59], [3.83, 6.32, 14.59], [3.83, 5.42, 15.87], [2.55, 4.51, 15.87], [2.55, 3.61, 17.14], [3.83, 6.31, 17.12], [3.82, 5.4, 18.41], [2.53, 4.53, 18.42], [2.54, 3.54, 19.6], [3.82, 6.25, 19.65], [2.55, 10.64, 7.17], [3.83, 9.99, 6.95], [3.83, 9.02, 8.17], [2.55, 8.14, 8.19], [2.55, 7.22, 9.51], [3.83, 9.93, 9.5], [3.83, 9.03, 10.76], [2.55, 8.12, 10.76], [2.55, 10.83, 12.04], [3.83, 9.93, 12.04], [3.83, 9.03, 13.32], [2.55, 8.12, 13.32], [2.55, 7.22, 14.59], [3.83, 9.93, 14.59], [3.83, 9.03, 15.87], [2.55, 8.12, 15.87], [2.55, 7.22, 17.14], [3.83, 9.93, 17.15], [3.84, 9.01, 18.41], [2.58, 8.13, 18.42], [2.59, 7.1, 19.6], [3.83, 9.96, 19.67], [4.08, 4.22, 33.24], [1.03, 7.69, 33.25], [5.1, 5.95, 33.38], [1.34, 5.02, 31.95], [3.76, 6.88, 31.94], [2.55, 3.24, 32.06], [1.27, 7.78, 30.47], [3.83, 4.13, 30.47], [5.11, 5.95, 30.46], [3.84, 6.85, 28.96], [1.27, 5.06, 28.96], [5.11, 3.25, 28.96], [1.31, 7.75, 27.5], [3.79, 4.16, 27.5], [2.55, 5.95, 27.5], [1.27, 5.05, 26.04], [3.84, 6.85, 26.04], [5.09, 8.68, 26.02], [3.84, 4.1, 24.51], [1.27, 7.79, 24.53], [5.11, 5.95, 24.55], [1.35, 5.07, 23.07], [3.74, 6.84, 23.09], [2.5, 8.69, 22.94], [1.15, 7.65, 21.57], [3.95, 4.3, 21.51], [5.1, 5.96, 21.89], [4.08, 9.63, 33.24], [1.03, 2.27, 33.25], [5.1, 0.54, 33.38], [1.34, 10.44, 31.95], [3.76, 1.46, 31.94], [2.55, 8.66, 32.06], [1.27, 2.36, 30.47], [3.83, 9.55, 30.47], [5.11, 0.54, 30.46], [3.84, 1.43, 28.96], [1.27, 10.48, 28.96], [5.11, 8.66, 28.96], [1.31, 2.34, 27.5], [3.79, 9.57, 27.5], [2.55, 0.54, 27.5], [1.26, 10.48, 26.01], [3.83, 1.43, 26.0], [5.11, 3.23, 26.01], [3.78, 9.58, 24.55], [1.33, 2.33, 24.54], [5.1, 0.54, 24.46], [1.27, 10.51, 22.96], [3.83, 1.41, 22.93], [2.63, 3.23, 22.9], [1.09, 2.47, 21.64], [4.01, 9.42, 21.67], [0.03, 0.54, 21.34]], "largest_force_eV_per_A": 0.232}, "run_times": ["structure search with the learned potential PET-MAD and D3 (186 atoms): 732 s on 16 vCPUs (AMD EPYC).", "r²SCAN+rVV10 potentials and edges of a bulk crystal in our DFT code (2 atoms): 5 s on 16 vCPUs (AMD EPYC).", "HSE06 band edges of a bulk crystal in our DFT code (2 atoms): 6 s on 16 vCPUs (AMD EPYC).", "r²SCAN+rVV10 relaxation of a slab in our DFT code, 3 runs (54 to 186 atoms): 74 to 898 s each on 16 vCPUs (Intel Xeon).", "r²SCAN+rVV10 single point of a slab in our DFT code, 3 runs (54 to 186 atoms): 41 to 255 s each on 16 vCPUs (AMD EPYC, Intel Xeon)."]}